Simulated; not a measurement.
{"series": "Wet etching by OH⁻, with 3 further water molecules: AlCl₂(H₂O) bound to an element of group V", "what_changes": "the group that leaves", "about": "These values are gathered from the members' own records, and the series may have further members that aren't given here. A pair of members is compared in the methods that have both. The methods disagree on it if two put it in opposite orders, each by more than any stated margin, and it's otherwise too close to tell if one is within that margin. Signs are counted likewise. A percentage is null where the mean size is within the margin. Agreement between methods doesn't show that they're right.", "quantities": [{"quantity": "the free-energy barrier at 25 °C, in kJ/mol, as the largest rise from the separate reactants, their complex or an intermediate", "methods_and_checks": ["Each cluster is a free molecule, whose name gives the bond that breaks after a dash, or as atoms 1 and 2 of its SMILES, and one step's rate isn't a film's etch rate. The functionals' values are def2-TZVPD single points by PySCF 2.15.1, in SMD water unless another continuum is named, on B3LYP-D4's structures, which a learned potential proposed, and with B3LYP-D4's vibrations. Any CCSD(T) is Psi4 1.11's DLPNO, with MP2's correction to the basis limit and ωB97M-V's solvation. The separate reactants are the cluster alone, and the etchant with its waters, each at 1 mol/L but for water, which is pure. Every method's barrier is along the path whose top is the lowest found by ωB97M-V, though it may start from a minimum beside that path, and every method's highest free energy is on that same path, which needn't be the lowest by the other methods. These calculations missed their check against measurements. ωB97M-V's barriers are 13 kJ/mol (17%) off on average for molecules in water, and order 49 of 53 clearly different pairs rightly, but its differences are about as far off as the measured ones are large. Against films' etch rates it's 27 kJ/mol (30%) off for Si, Ge and their compounds, and 44 (54%) too low for metals' oxides. It orders only 24 of 35 clear pairs of films rightly, and wrongly makes nitride faster than silica in dilute HF, and Ge slower than Si in H₂O₂.", "A metal starts with at most four neighbours here, fewer than it has in many solids, and so may react far more easily than its film. Its levels include its uptake of water, which is taken to be fast, so they aren't like for like with a nonmetal's. It can take up only the case's own few waters, which it shares with any second metal, so it may still have too few.", "Water's own path also runs in such a bath, so a barrier above water's doesn't mean that this etchant slows the step."], "members": [{"member": "AlCl₂(H₂O)–NH₂", "note": "Hydrolysis. The cluster's form has NH₃(Al) and OH(Al) in place of the named form's NH₂(Al) and OH₂(Al), since none was found that is clearly lower by ωB97M-V.", "ωB97M-V": 29.8, "PBE0-D3(BJ)": 29.5, "r²SCAN-D4": 30.6, "LC-ωPBE-D3(BJ)": 32.5, "CCSD(T)": 27.3, "ωB97M-V in C-PCM": 29.2}, {"member": "AlCl₂(H₂O)–PH₂", "note": "Hydrolysis. Its record lists a doubt.", "ωB97M-V": 46.1, "PBE0-D3(BJ)": 51.6, "r²SCAN-D4": 44.2, "LC-ωPBE-D3(BJ)": 54.9, "CCSD(T)": 51.5, "ωB97M-V in C-PCM": 40.6}, {"member": "AlCl₂(H₂O)–AsH₂", "note": "Hydrolysis.", "ωB97M-V": 36.1, "PBE0-D3(BJ)": 43.1, "r²SCAN-D4": 34.8, "LC-ωPBE-D3(BJ)": 44.4, "ωB97M-V in C-PCM": 29.1}, {"member": "AlCl₂(H₂O)–SbH₂", "note": "Hydrolysis.", "ωB97M-V": 21.3, "PBE0-D3(BJ)": 28.1, "r²SCAN-D4": 21.4, "LC-ωPBE-D3(BJ)": 30.6, "ωB97M-V in C-PCM": 8.7}], "agreement": {"margin": 4.0, "all methods": {"on_each_member's_sign": {"agree": 4, "disagree": 0}, "on_each_pair's_order": {"agree": 4, "disagree": 0, "too_close_to_tell": 2}}, "PBE0-D3(BJ) against ωB97M-V": {"on_each_member's_sign": {"agree": 4, "disagree": 0}, "on_each_pair's_order": {"agree": 5, "disagree": 0, "too_close_to_tell": 1}, "mean_difference": 4.75, "mean_absolute_difference_as_percent_of_the_mean_size": 14.7, "mean_absolute_difference_in_changes_between_members_as_percent_of_their_mean_size": 28.7}, "r²SCAN-D4 against ωB97M-V": {"on_each_member's_sign": {"agree": 4, "disagree": 0}, "on_each_pair's_order": {"agree": 6, "disagree": 0}, "mean_difference": -0.575, "mean_absolute_difference_as_percent_of_the_mean_size": 3.1, "mean_absolute_difference_in_changes_between_members_as_percent_of_their_mean_size": 11.8}, "LC-ωPBE-D3(BJ) against ωB97M-V": {"on_each_member's_sign": {"agree": 4, "disagree": 0}, "on_each_pair's_order": {"agree": 5, "disagree": 0, "too_close_to_tell": 1}, "mean_difference": 7.27, "mean_absolute_difference_as_percent_of_the_mean_size": 21.8, "mean_absolute_difference_in_changes_between_members_as_percent_of_their_mean_size": 25.2}, "ωB97M-V in C-PCM against ωB97M-V": {"on_each_member's_sign": {"agree": 4, "disagree": 0}, "on_each_pair's_order": {"agree": 5, "disagree": 0, "too_close_to_tell": 1}, "mean_difference": -6.43, "mean_absolute_difference_as_percent_of_the_mean_size": 19.3, "mean_absolute_difference_in_changes_between_members_as_percent_of_their_mean_size": 46.5}, "CCSD(T) against ωB97M-V": {"on_each_member's_sign": {"agree": 2, "disagree": 0}, "on_each_pair's_order": {"agree": 1, "disagree": 0}, "mean_difference": 1.45, "mean_absolute_difference_as_percent_of_the_mean_size": 10.4, "mean_absolute_difference_in_changes_between_members_as_percent_of_their_mean_size": 48.5}}}, {"quantity": "the path's highest free energy above the separate reactants at 25 °C, in kJ/mol", "methods_and_checks": ["Each cluster is a free molecule, whose name gives the bond that breaks after a dash, or as atoms 1 and 2 of its SMILES, and one step's rate isn't a film's etch rate. The functionals' values are def2-TZVPD single points by PySCF 2.15.1, in SMD water unless another continuum is named, on B3LYP-D4's structures, which a learned potential proposed, and with B3LYP-D4's vibrations. Any CCSD(T) is Psi4 1.11's DLPNO, with MP2's correction to the basis limit and ωB97M-V's solvation. The separate reactants are the cluster alone, and the etchant with its waters, each at 1 mol/L but for water, which is pure. Every method's barrier is along the path whose top is the lowest found by ωB97M-V, though it may start from a minimum beside that path, and every method's highest free energy is on that same path, which needn't be the lowest by the other methods. These calculations missed their check against measurements. ωB97M-V's barriers are 13 kJ/mol (17%) off on average for molecules in water, and order 49 of 53 clearly different pairs rightly, but its differences are about as far off as the measured ones are large. Against films' etch rates it's 27 kJ/mol (30%) off for Si, Ge and their compounds, and 44 (54%) too low for metals' oxides. It orders only 24 of 35 clear pairs of films rightly, and wrongly makes nitride faster than silica in dilute HF, and Ge slower than Si in H₂O₂.", "A metal starts with at most four neighbours here, fewer than it has in many solids, and so may react far more easily than its film. Its levels include its uptake of water, which is taken to be fast, so they aren't like for like with a nonmetal's. It can take up only the case's own few waters, which it shares with any second metal, so it may still have too few.", "Water's own path also runs in such a bath, so a barrier above water's doesn't mean that this etchant slows the step."], "members": [{"member": "AlCl₂(H₂O)–NH₂", "ωB97M-V": -28.9, "PBE0-D3(BJ)": -20.1, "r²SCAN-D4": -23.5, "LC-ωPBE-D3(BJ)": -16.8, "CCSD(T)": -29.3, "ωB97M-V in C-PCM": -44.7}, {"member": "AlCl₂(H₂O)–PH₂", "ωB97M-V": -31.5, "PBE0-D3(BJ)": -27.2, "r²SCAN-D4": -33.0, "LC-ωPBE-D3(BJ)": -19.8, "CCSD(T)": -28.9, "ωB97M-V in C-PCM": -58.4}, {"member": "AlCl₂(H₂O)–AsH₂", "ωB97M-V": -40.4, "PBE0-D3(BJ)": -34.1, "r²SCAN-D4": -40.6, "LC-ωPBE-D3(BJ)": -29.8, "ωB97M-V in C-PCM": -69.3}, {"member": "AlCl₂(H₂O)–SbH₂", "ωB97M-V": -59.1, "PBE0-D3(BJ)": -50.7, "r²SCAN-D4": -56.8, "LC-ωPBE-D3(BJ)": -47.7, "ωB97M-V in C-PCM": -88.3}], "agreement": {"margin": 4.0, "all methods": {"on_each_member's_sign": {"agree": 4, "disagree": 0}, "on_each_pair's_order": {"agree": 5, "disagree": 0, "too_close_to_tell": 1}}, "PBE0-D3(BJ) against ωB97M-V": {"on_each_member's_sign": {"agree": 4, "disagree": 0}, "on_each_pair's_order": {"agree": 5, "disagree": 0, "too_close_to_tell": 1}, "mean_difference": 6.95, "mean_absolute_difference_as_percent_of_the_mean_size": 17.4, "mean_absolute_difference_in_changes_between_members_as_percent_of_their_mean_size": 15.7}, "r²SCAN-D4 against ωB97M-V": {"on_each_member's_sign": {"agree": 4, "disagree": 0}, "on_each_pair's_order": {"agree": 5, "disagree": 0, "too_close_to_tell": 1}, "mean_difference": 1.5, "mean_absolute_difference_as_percent_of_the_mean_size": 5.9, "mean_absolute_difference_in_changes_between_members_as_percent_of_their_mean_size": 23.3}, "LC-ωPBE-D3(BJ) against ωB97M-V": {"on_each_member's_sign": {"agree": 4, "disagree": 0}, "on_each_pair's_order": {"agree": 5, "disagree": 0, "too_close_to_tell": 1}, "mean_difference": 11.4, "mean_absolute_difference_as_percent_of_the_mean_size": 28.6, "mean_absolute_difference_in_changes_between_members_as_percent_of_their_mean_size": 4.8}, "ωB97M-V in C-PCM against ωB97M-V": {"on_each_member's_sign": {"agree": 4, "disagree": 0}, "on_each_pair's_order": {"agree": 5, "disagree": 0, "too_close_to_tell": 1}, "mean_difference": -25.2, "mean_absolute_difference_as_percent_of_the_mean_size": 63.0, "mean_absolute_difference_in_changes_between_members_as_percent_of_their_mean_size": 42.4}, "CCSD(T) against ωB97M-V": {"on_each_member's_sign": {"agree": 2, "disagree": 0}, "on_each_pair's_order": {"agree": 0, "disagree": 0, "too_close_to_tell": 1}, "mean_difference": 1.1, "mean_absolute_difference_as_percent_of_the_mean_size": 5.0, "mean_absolute_difference_in_changes_between_members_as_percent_of_their_mean_size": null}}}]}